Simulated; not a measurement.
{"material": "Fd-3m Ge(110) on Pm-3m Ca₃SnO(110)", "family": "junctions of semiconductors and insulators", "design": {"substrate": "Ca3SnO", "film": "Ge", "fit": 1}, "method": "One abrupt interface between two stoichiometric slabs in vacuum, at 0 K, with the film strained to the substrate. Indices are on the axes of each space group's standard setting. Each crystal was relaxed beforehand in r²SCAN+rVV10 in VASP. The learned potential PET-MAD ranked its faces and endings, and with D3 chose the arrangement, and but for magnetic metals and some other magnets set the film's thinning and inner displacements and each slab's far face, which DFT holds as they are. r²SCAN+rVV10 in our DFT code (PAW, 480 eV, dipole correction) relaxed up to 6 Å on each side of the interface, and the same atoms of each slab alone, for up to three pairs of endings. The values are those of the pair with the highest work of separation less the cost of its two cuts, which is the potential's less what the bare slabs gain in DFT. Band edges are those of the unstrained bulk crystals in HSE06, plus any spin–orbit shift from r²SCAN in VASP, lined up by the atoms' potentials in each slab's middle, and followed to the interface along any field there.", "check_against_measurements": {"summary": "The valence offsets were compared with published measurements on 103 pairs, whatever face was measured, and the conduction offsets on 40, many of them derived from measured gaps. They were 0.91 and 0.93 eV off (root mean square). Half of the valence offsets were within 0.38 eV, but 19 missed by over 1 eV, and the worst by 3.9 eV. Sorted afterwards, those with a face that is said to be made neutral by a partly filled plane, or with a warning of a field, did no better than predicting no change, and those with a gap of over 6 eV were about 1.2 eV off. The work and the dipole are unchecked. About a fifth of the library was added after this comparison: most of its magnets, ordered alloys and semimetals, every crystal of over 24 atoms, and those with Pr, Nd or a noble gas.", "properties": {"valence offset": {"bar": "missed, with a mean error in a change of 0.92 eV, against a bar of 0.35 and 1.76 for predicting no change", "least_change_taken_as_resolved": "0.95 eV"}, "conduction offset": {"bar": "missed, with a mean error in a change of 0.70 eV, against a bar of 0.35 and 1.42 for predicting no change", "least_change_taken_as_resolved": "0.95 eV"}}}, "known_limit": "Our DFT code often warns that a k-mesh, which is shifted off Γ, lacks the crystal's symmetry. For 107 bulk crystals with that warning, the HSE06 gaps were within 0.1 eV of VASP's. Its effect on the slabs is untested.", "warnings": ["Nothing tests how far the two crystals would react in time, or whether this interface could be grown. Other faces, endings or oxygen contents can give very different values."], "caution": "Some of these results are doubtful; see the notes after them.", "substrate": {"formula": "Ca3SnO", "space_group": "Pm-3m", "lattice_lengths_A": [4.809, 4.809, 4.809], "face": "(110)", "cells_in_the_ending": 1, "outer_planes_before_relaxing": "Ca, CaSnO at 1.7 Å (the cut goes through a plane of Ca₂, and leaves it partly filled, with Ca)", "on_the_relaxed_bare_face": "each element's outermost atom lies at a depth of 0.0 Å for Ca, 1.4 Å for O and 1.4 Å for Sn", "hse06_gap_eV": 0.24, "r2scan_rvv10_gap_without_spin_orbit_coupling_eV": 0.12, "spin_orbit_coupling_included": true, "bare_ionisation_energy_eV": 1.86, "bare_electron_affinity_eV": 1.62}, "film": {"formula": "Ge", "space_group": "Fd-3m", "lattice_lengths_A": [5.658, 5.658, 5.658], "face": "(110)", "cells_in_the_ending": 1, "outer_planes_before_relaxing": "Ge₂, Ge₂ at 2.0 Å", "note": "The lattice lengths are the unstrained crystal's, and the bare levels the strained film's.", "hse06_gap_eV": 0.67, "r2scan_rvv10_gap_without_spin_orbit_coupling_eV": 0.44, "spin_orbit_coupling_included": true, "bare_ionisation_energy_eV": 4.64, "bare_electron_affinity_eV": 3.97}, "fit": "3 cells of Ge(110) on 2 of Ca₃SnO(110), with [1-1-2] along [1-10], in 65.4 Å² and 142 atoms; the film is strained by −1.9% and −1.9% in the plane and +1.5% along its normal", "values": {"valence_offset_eV": -0.31, "conduction_offset_eV": 0.12, "work_of_separation_J_per_m2": 1.63, "shortest_distance_across_A": 2.57, "interface_dipole_eV": 2.48, "alignment": "between types I and II, as the two conduction edges are nearly level"}, "standard_errors": {}, "definitions": {"valence_offset_eV": "The film's valence edge less the substrate's.", "conduction_offset_eV": "The film's conduction edge less the substrate's.", "work_of_separation_J_per_m2": "The energy to part the interface into two relaxed slabs, with the film still strained.", "shortest_distance_across_A": "The shortest distance between an atom of the substrate and one of the film.", "interface_dipole_eV": "How far joining raises the film's levels against the substrate's, from where a common vacuum level puts them."}, "search": ["the learned potential PET-MAD, with D3's dispersion, relaxed 32 placings, and has a work of separation of 1.68 J/m² for this one", "Ca₃SnO ends, before relaxing and in one cell of its face, in Ca, CaSnO at 1.7 Å (the cut goes through a plane of Ca₂, and leaves it partly filled, with Ca)", "Ge ends, before relaxing and in one cell of its face, in Ge₂, Ge₂ at 2.0 Å", "the far face of Ge, away from the interface, is capped with hydrogen, which the count of atoms includes"], "other_endings": [], "bonding": "shortest distance across 2.57 Å (Ge–Sn, the film's atom first); contacts within 1.17 times their covalent radii and 0.7 Å of both atoms' shortest: Ge–Sn 3.1 per nm² at 2.57–2.83 Å, Ge–Ca 13.8 per nm² at 2.98–3.46 Å", "structure": {"cell_A": [[0.0, 6.801, 0.0], [-9.618, 0.0, 0.0], [0.0, 0.0, 60.48]], "symbols": "Ca Ca Sn O Ca Ca Ca Sn O Ca Ca Ca Sn O Ca Ca Ca Sn O Ca Ca Ca Sn O Ca Ca Ca Sn O Ca Ca Ca Sn O Ca Ca Ca Sn O Ca Ca Ca Sn O Ca Ca Ca Sn O Ca Ca Ca Sn O Ca Ca Ca Sn O Ca Ca Ca Sn O Ca Ca Ca Sn O Ca Ge Ge Ge Ge Ge Ge Ge Ge Ge Ge Ge Ge Ge Ge Ge Ge Ge Ge Ge Ge Ge Ge H H Ge Ge Ge Ge Ge Ge Ge Ge Ge Ge Ge Ge Ge Ge Ge Ge Ge Ge Ge Ge Ge Ge H H Ge Ge Ge Ge Ge Ge Ge Ge Ge Ge Ge Ge Ge Ge Ge Ge Ge Ge Ge Ge Ge Ge H H", "substrate_atoms": 70, "positions_from_the_learned_potential_A": [[-2.41, 5.44, 7.11], [-4.81, 3.31, 8.42], [-4.81, 6.73, 8.51], [-2.41, 3.6, 8.46], [-2.41, 1.62, 9.95], [-2.41, 5.02, 10.29], [-4.81, 0.03, 11.85], [-4.81, 3.36, 11.87], [-2.41, 6.8, 11.88], [-2.4, 5.1, 13.54], [-2.4, 1.7, 13.54], [-4.81, 3.4, 15.24], [-4.81, 0.0, 15.24], [-2.4, 3.4, 15.24], [-2.4, 1.7, 16.94], [-2.4, 5.1, 16.94], [-4.81, 0.0, 18.64], [-4.81, 3.4, 18.64], [-2.4, 0.0, 18.64], [-2.4, 5.1, 20.34], [-2.4, 1.7, 20.34], [-4.81, 3.4, 22.04], [-4.81, 0.0, 22.04], [-2.4, 3.4, 22.04], [-2.4, 1.7, 23.74], [-2.4, 5.1, 23.74], [-4.82, 0.02, 25.38], [-4.82, 3.38, 25.37], [-2.39, 6.8, 25.4], [-2.45, 4.99, 27.03], [-2.46, 1.65, 27.26], [-4.79, 3.18, 29.16], [-4.8, 6.57, 28.51], [-2.43, 3.48, 28.68], [-2.3, 5.18, 30.36], [-7.22, 5.44, 7.11], [-0.0, 3.31, 8.42], [-0.0, 6.73, 8.51], [-7.22, 3.6, 8.46], [-7.21, 1.62, 9.95], [-7.21, 5.02, 10.29], [-0.0, 0.03, 11.85], [-0.0, 3.36, 11.87], [-7.22, 6.8, 11.88], [-7.21, 5.1, 13.54], [-7.21, 1.7, 13.54], [0.0, 3.4, 15.24], [0.0, 0.0, 15.24], [-7.21, 3.4, 15.24], [-7.21, 1.7, 16.94], [-7.21, 5.1, 16.94], [0.0, 0.0, 18.64], [0.0, 3.4, 18.64], [-7.21, 0.0, 18.64], [-7.21, 5.1, 20.34], [-7.21, 1.7, 20.34], [0.0, 3.4, 22.04], [0.0, 0.0, 22.04], [-7.21, 3.4, 22.04], [-7.21, 1.7, 23.74], [-7.21, 5.1, 23.74], [-9.61, 0.03, 25.46], [-9.62, 3.38, 25.41], [-7.22, 6.8, 25.41], [-7.18, 5.01, 27.11], [-7.16, 1.66, 27.3], [-0.04, 3.21, 28.8], [-9.58, 6.68, 28.82], [-7.23, 3.47, 28.74], [-7.39, 4.86, 30.61], [-0.51, 2.93, 52.16], [-9.33, 0.65, 52.16], [-0.5, 6.34, 50.14], [-2.92, 6.31, 50.15], [-0.5, 2.94, 48.12], [-9.33, 0.65, 48.12], [-0.5, 6.34, 46.09], [-9.34, 4.05, 46.09], [-0.5, 2.94, 44.06], [-9.34, 0.65, 44.06], [-0.5, 6.34, 42.03], [-2.92, 6.31, 42.03], [-0.5, 2.94, 40.0], [-9.34, 0.65, 40.0], [-0.5, 6.34, 37.97], [-9.34, 4.05, 37.97], [-0.44, 2.95, 35.89], [-9.42, 0.59, 35.83], [-0.52, 6.31, 33.64], [-3.04, 6.16, 33.89], [-0.57, 3.02, 31.73], [-9.25, 0.72, 31.49], [-9.58, 3.7, 53.37], [-0.26, 6.68, 53.37], [-3.71, 5.19, 52.16], [-2.92, 2.92, 52.16], [-3.7, 1.8, 50.14], [-6.13, 1.77, 50.15], [-3.71, 5.2, 48.12], [-2.92, 2.91, 48.12], [-3.71, 1.8, 46.09], [-2.92, 6.31, 46.09], [-3.71, 5.2, 44.06], [-2.92, 2.91, 44.06], [-3.71, 1.8, 42.03], [-6.13, 1.78, 42.03], [-3.71, 5.2, 40.0], [-2.92, 2.91, 40.0], [-3.71, 1.8, 37.97], [-2.92, 6.31, 37.97], [-3.69, 5.17, 36.0], [-2.87, 2.89, 35.97], [-3.75, 1.7, 34.05], [-6.18, 1.82, 33.99], [-4.66, 4.96, 32.32], [-3.19, 2.59, 31.87], [-3.17, 5.97, 53.37], [-3.46, 2.15, 53.37], [-6.92, 0.66, 52.16], [-6.12, 5.19, 52.16], [-6.91, 4.07, 50.14], [-9.34, 4.04, 50.15], [-6.91, 0.67, 48.12], [-6.13, 5.18, 48.12], [-6.92, 4.07, 46.09], [-6.13, 1.78, 46.09], [-6.92, 0.67, 44.06], [-6.13, 5.18, 44.06], [-6.92, 4.07, 42.03], [-9.34, 4.05, 42.03], [-6.92, 0.67, 40.0], [-6.13, 5.18, 40.0], [-6.92, 4.07, 37.97], [-6.13, 1.78, 37.97], [-6.99, 0.68, 35.97], [-6.12, 5.23, 35.99], [-6.7, 4.2, 33.88], [-9.25, 4.02, 33.78], [-6.88, 1.63, 31.63], [-4.78, 0.44, 31.01], [-6.37, 1.43, 53.37], [-6.67, 4.41, 53.37]], "relaxed_positions_A": [[-2.41, 5.44, 7.11], [-4.81, 3.31, 8.42], [-4.81, 6.73, 8.51], [-2.41, 3.6, 8.46], [-2.41, 1.62, 9.95], [-2.41, 5.02, 10.29], [-4.81, 0.03, 11.85], [-4.81, 3.36, 11.87], [-2.41, 6.8, 11.88], [-2.4, 5.1, 13.54], [-2.4, 1.7, 13.54], [-4.81, 3.4, 15.24], [-4.81, 0.0, 15.24], [-2.4, 3.4, 15.24], [-2.4, 1.7, 16.94], [-2.4, 5.1, 16.94], [-4.81, 0.0, 18.64], [-4.81, 3.4, 18.64], [-2.4, 0.0, 18.64], [-2.4, 5.1, 20.34], [-2.4, 1.7, 20.34], [-4.81, 3.4, 22.04], [-4.81, 0.0, 22.04], [-2.4, 3.4, 22.04], [-2.4, 1.7, 23.74], [-2.4, 5.1, 23.74], [-4.82, 0.01, 25.37], [-4.82, 3.37, 25.4], [-2.39, 6.79, 25.41], [-2.43, 4.96, 27.03], [-2.45, 1.63, 27.24], [-4.78, 3.15, 29.14], [-4.77, 6.53, 28.5], [-2.42, 3.45, 28.67], [-2.3, 5.16, 30.34], [-7.22, 5.44, 7.11], [-0.0, 3.31, 8.42], [-0.0, 6.73, 8.51], [-7.22, 3.6, 8.46], [-7.21, 1.62, 9.95], [-7.21, 5.02, 10.29], [-0.0, 0.03, 11.85], [-0.0, 3.36, 11.87], [-7.22, 6.8, 11.88], [-7.21, 5.1, 13.54], [-7.21, 1.7, 13.54], [0.0, 3.4, 15.24], [0.0, 0.0, 15.24], [-7.21, 3.4, 15.24], [-7.21, 1.7, 16.94], [-7.21, 5.1, 16.94], [0.0, 0.0, 18.64], [0.0, 3.4, 18.64], [-7.21, 0.0, 18.64], [-7.21, 5.1, 20.34], [-7.21, 1.7, 20.34], [0.0, 3.4, 22.04], [0.0, 0.0, 22.04], [-7.21, 3.4, 22.04], [-7.21, 1.7, 23.74], [-7.21, 5.1, 23.74], [-9.61, 0.02, 25.45], [-9.61, 3.38, 25.42], [-7.22, 6.79, 25.42], [-7.19, 4.98, 27.12], [-7.16, 1.65, 27.28], [-0.04, 3.16, 28.81], [-9.58, 6.63, 28.81], [-7.22, 3.45, 28.75], [-7.42, 4.83, 30.62], [-0.48, 2.96, 52.15], [-9.3, 0.69, 52.15], [-0.47, 6.37, 50.14], [-2.9, 6.34, 50.14], [-0.47, 2.97, 48.11], [-9.31, 0.68, 48.11], [-0.48, 6.37, 46.08], [-9.31, 4.08, 46.08], [-0.48, 2.97, 44.05], [-9.31, 0.68, 44.05], [-0.48, 6.37, 42.02], [-2.9, 6.35, 42.02], [-0.48, 2.97, 40.0], [-9.31, 0.68, 39.99], [-0.48, 6.37, 37.97], [-9.31, 4.08, 37.97], [-0.42, 2.98, 35.89], [-9.4, 0.64, 35.83], [-0.52, 6.33, 33.64], [-3.02, 6.2, 33.89], [-0.58, 3.03, 31.74], [-9.29, 0.72, 31.49], [-9.55, 3.74, 53.37], [-0.23, 6.71, 53.36], [-3.69, 5.23, 52.15], [-2.89, 2.96, 52.15], [-3.68, 1.84, 50.14], [-6.1, 1.81, 50.14], [-3.68, 5.24, 48.11], [-2.89, 2.95, 48.11], [-3.68, 1.84, 46.08], [-2.9, 6.35, 46.08], [-3.68, 5.24, 44.05], [-2.9, 2.95, 44.05], [-3.68, 1.84, 42.02], [-6.1, 1.81, 42.02], [-3.68, 5.24, 40.0], [-2.9, 2.95, 39.99], [-3.68, 1.84, 37.97], [-2.9, 6.35, 37.97], [-3.66, 5.19, 36.0], [-2.86, 2.92, 35.95], [-3.76, 1.73, 34.04], [-6.18, 1.83, 34.0], [-4.66, 4.96, 32.36], [-3.23, 2.63, 31.86], [-3.14, 6.0, 53.37], [-3.44, 2.18, 53.36], [-6.89, 0.7, 52.15], [-6.09, 5.22, 52.15], [-6.88, 4.11, 50.14], [-9.31, 4.08, 50.14], [-6.89, 0.7, 48.11], [-6.1, 5.21, 48.11], [-6.89, 4.1, 46.08], [-6.1, 1.81, 46.08], [-6.89, 0.7, 44.05], [-6.1, 5.21, 44.05], [-6.89, 4.1, 42.02], [-9.31, 4.08, 42.02], [-6.89, 0.7, 40.0], [-6.1, 5.21, 39.99], [-6.89, 4.1, 37.97], [-6.1, 1.81, 37.97], [-6.98, 0.71, 35.98], [-6.08, 5.28, 36.01], [-6.69, 4.2, 33.94], [-9.24, 4.05, 33.78], [-6.94, 1.64, 31.67], [-4.92, 0.37, 30.98], [-6.34, 1.47, 53.37], [-6.64, 4.45, 53.36]], "largest_force_eV_per_A": 0.028}, "notes_on_the_results": {"warnings": ["Ca₃SnO's bare levels, and so the dipole, are those of its partly filled plane, and may be far from a real surface's. So may the line-up, where the crystals hardly bond.", "r²SCAN all but closes Ca₃SnO's gap, so its edges are less sure.", "Alone, the slab of Ge has states deep in its gap, as a face that isn't fully reconstructed does. Its bare levels, the dipole and the work may therefore be far from a real surface's, and so may the line-up where the crystals hardly bond.", "The joined cell has rearranged, moving an atom of Ge in Ge by 2.5 Å, and another search could end elsewhere."]}, "run_times": ["structure search with the learned potential PET-MAD and D3 (142 atoms): 309 s on 16 vCPUs (AMD EPYC).", "r²SCAN+rVV10 potentials and edges of a bulk crystal in our DFT code, 2 runs (2 to 5 atoms): 3 to 4 s each on 16 vCPUs (AMD EPYC).", "HSE06 band edges of a bulk crystal in our DFT code, 2 runs (2 to 5 atoms): 4 to 8 s each on 16 vCPUs (AMD EPYC).", "r²SCAN+rVV10 relaxation of a slab in our DFT code, 3 runs (70 to 142 atoms): 112 to 1,324 s each on 16 vCPUs (AMD EPYC, Intel Xeon).", "r²SCAN+rVV10 single point of a slab in our DFT code, 3 runs (70 to 142 atoms): 41 to 286 s each on 16 vCPUs (AMD EPYC, Intel Xeon)."]}